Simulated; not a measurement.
{"material": "A monolayer of Sn₂STe (Sn and S above, Sn and Te below), of SnS's type, with 180° walls", "series": ["180° walls in monolayers of SnS's type, with X and S above, X and Te below: the element X changes", "180° walls in monolayers of SnS's type, with Sn and X above, Sn and Te below: the element X changes", "180° walls in monolayers of SnS's type, with Sn and S above, Sn and X below: the element X changes"], "method": "Plane-wave PAW DFT in VASP, with static nuclei and no spin or spin–orbit coupling, for a free-standing layer. The layer's type of structure is assumed, and it may never have been made in that form. Stripes of the two polarities, with two uncharged walls along the first lattice vector, are relaxed in r²SCAN+rVV10, PBEsol and LDA, each on its own uniform layer's lattice, at 400 eV and 8×1 k-points in the wider cell. The starts aren't shaken, so a wall may be at a minimum or at the top of its barrier to motion, and no reconstruction was searched for. The FFT grids are set by hand, so that compared runs share them, and VASP warns wherever one is under its accurate size.", "definitions": "The layer has two puckered planes, in a rectangular cell of 4 atoms. Its polar shift is the metals' along x (armchair), against the chalcogens that they face across the layer. A wall's energy is half the stripes' over the uniform layer's in the same cell, per length, and is negative if stripes are preferred. It's a lone wall's only where the stripes reach nearly the whole uniform shift. Its width is twice the uniform shift over the steepest gradient between rows, and so can't be much under their spacing. This layer's rows alternate even with no walls, so for the width and the share each row's shift is scaled by its own uniform one. The share is then a mean over neighbouring rows.", "known_errors": ["These walls weren't checked against measurements. Their energy follows the depth of the polar well, which differs widely between the methods."], "walls that start on a row with an upper metal, in a period of 6 cells": {"energy_of_a_wall_meV_per_A": {"r²SCAN+rVV10": 68.8, "PBEsol": 29.74, "LDA": 28.46}, "share_of_the_uniform_shift_that_the_stripes_reach": {"r²SCAN+rVV10": 0.78, "PBEsol": 0.83, "LDA": 0.82}, "r²SCAN+rVV10": {"distance_between_walls_A": 12.6, "polar_shift_of_each_row_A": [0.0, 0.139, 0.667, 0.142, 0.667, 0.139, 0.0, -0.139, -0.667, -0.142, -0.667, -0.139], "polar_shifts_of_the_first_two_rows_with_no_walls_A": [0.63, 0.28]}}, "walls that start on a row with an upper metal, in a period of 10 cells": {"energy_of_a_wall_meV_per_A": {"r²SCAN+rVV10": 72.15, "PBEsol": 31.53, "LDA": 30.54}, "width_A": {"r²SCAN+rVV10": 7.3, "PBEsol": 7.3, "LDA": 7.5}, "share_of_the_uniform_shift_that_the_stripes_reach": {"r²SCAN+rVV10": 0.96, "PBEsol": 0.93, "LDA": 0.92}, "r²SCAN+rVV10": {"distance_between_walls_A": 21.1, "polar_shift_of_each_row_A": [0.0, 0.163, 0.686, 0.223, 0.625, 0.258, 0.625, 0.223, 0.686, 0.163, 0.0, -0.163, -0.686, -0.223, -0.625, -0.258, -0.625, -0.223, -0.686, -0.163], "polar_shifts_of_the_first_two_rows_with_no_walls_A": [0.63, 0.28]}}, "walls that start between two rows, in a period of 6 cells": {"it_ends": {"r²SCAN+rVV10": "on a row with a lower metal", "PBEsol": "on a row with a lower metal"}, "energy_of_a_wall_meV_per_A": {"r²SCAN+rVV10": 51.08, "PBEsol": 25.99, "LDA": 25.73}, "share_of_the_uniform_shift_that_the_stripes_reach": {"r²SCAN+rVV10": 0.78, "PBEsol": 0.84, "LDA": 0.83}, "r²SCAN+rVV10": {"distance_between_walls_A": 12.6, "polar_shift_of_each_row_A": [-0.589, 0.0, 0.589, 0.172, 0.586, 0.173, 0.589, 0.0, -0.589, -0.172, -0.586, -0.173], "polar_shifts_of_the_first_two_rows_with_no_walls_A": [0.63, 0.28]}}, "walls that start between two rows, in a period of 10 cells": {"it_ends": {"r²SCAN+rVV10": "on a row with a lower metal", "PBEsol": "on a row with a lower metal", "LDA": "on a row with a lower metal"}, "energy_of_a_wall_meV_per_A": {"r²SCAN+rVV10": 53.8, "PBEsol": 27.9, "LDA": 27.9}, "width_A": {"r²SCAN+rVV10": 4.4, "PBEsol": 4.5, "LDA": 4.6}, "share_of_the_uniform_shift_that_the_stripes_reach": {"r²SCAN+rVV10": 0.94, "PBEsol": 0.91, "LDA": 0.9}, "r²SCAN+rVV10": {"distance_between_walls_A": 21.1, "polar_shift_of_each_row_A": [-0.604, 0.003, 0.606, 0.215, 0.614, 0.249, 0.626, 0.249, 0.611, 0.215, 0.604, -0.003, -0.606, -0.215, -0.614, -0.249, -0.626, -0.249, -0.611, -0.215], "polar_shifts_of_the_first_two_rows_with_no_walls_A": [0.63, 0.28]}}, "walls that start on a row with a lower metal, in a period of 6 cells": {"energy_of_a_wall_meV_per_A": {"r²SCAN+rVV10": 51.08, "PBEsol": 25.97, "LDA": 25.7}, "share_of_the_uniform_shift_that_the_stripes_reach": {"r²SCAN+rVV10": 0.78, "PBEsol": 0.84, "LDA": 0.83}, "r²SCAN+rVV10": {"distance_between_walls_A": 12.6, "polar_shift_of_each_row_A": [-0.592, 0.0, 0.592, 0.174, 0.584, 0.174, 0.592, 0.0, -0.592, -0.174, -0.584, -0.174], "polar_shifts_of_the_first_two_rows_with_no_walls_A": [0.63, 0.28]}}, "walls that start on a row with a lower metal, in a period of 10 cells": {"energy_of_a_wall_meV_per_A": {"r²SCAN+rVV10": 53.8, "PBEsol": 27.87, "LDA": 27.87}, "width_A": {"r²SCAN+rVV10": 4.4, "PBEsol": 4.9, "LDA": 5.0}, "share_of_the_uniform_shift_that_the_stripes_reach": {"r²SCAN+rVV10": 0.94, "PBEsol": 0.91, "LDA": 0.91}, "r²SCAN+rVV10": {"distance_between_walls_A": 21.1, "polar_shift_of_each_row_A": [-0.607, 0.0, 0.607, 0.214, 0.614, 0.25, 0.626, 0.25, 0.614, 0.214, 0.607, 0.0, -0.607, -0.214, -0.614, -0.25, -0.626, -0.25, -0.614, -0.214], "polar_shifts_of_the_first_two_rows_with_no_walls_A": [0.63, 0.28]}}, "lower_wall_in_the_wider_stripes": {"r²SCAN+rVV10": "on a row with a lower metal", "PBEsol": "on a row with a lower metal", "LDA": "on a row with a lower metal"}, "methods_agree_on_its_energy's_sign": "yes", "r²SCAN+rVV10_structure_of_the_wider_stripes_with_walls_on_a_row_with_a_lower_metal": {"cell_A": [[4.6997, 0.0, 0.0], [0.0, 42.1194, 0.0], [0.0, 0.0, 17.0]], "fractional_positions": {"Sn": "0.9080 0.9994 0.5835; 0.5451 0.0500 0.4202; 0.1821 0.1006 0.5835; 0.5886 0.1501 0.4176; 0.1891 0.2008 0.5830; 0.6047 0.2500 0.4157; 0.1933 0.3000 0.5824; 0.6047 0.3500 0.4157; 0.1891 0.3992 0.5830; 0.5886 0.4499 0.4176; 0.1821 0.4994 0.5835; 0.5451 0.5500 0.4202; 0.9080 0.6006 0.5835; 0.5015 0.6501 0.4176; 0.9010 0.7008 0.5830; 0.4854 0.7500 0.4157; 0.8968 0.8000 0.5824; 0.4854 0.8500 0.4157; 0.9010 0.8992 0.5830; 0.5015 0.9499 0.4176", "S": "0.5451 0.0500 0.5695; 0.5430 0.1507 0.5677; 0.5515 0.2503 0.5658; 0.5515 0.3497 0.5658; 0.5430 0.4493 0.5677; 0.5451 0.5500 0.5695; 0.5471 0.6507 0.5677; 0.5386 0.7503 0.5658; 0.5386 0.8497 0.5658; 0.5471 0.9493 0.5677", "Te": "0.0372 0.0000 0.4166; 0.0529 0.1000 0.4166; 0.0586 0.1999 0.4157; 0.0602 0.3000 0.4150; 0.0586 0.4001 0.4157; 0.0529 0.5000 0.4166; 0.0372 0.6000 0.4166; 0.0315 0.6999 0.4157; 0.0299 0.8000 0.4150; 0.0315 0.9001 0.4157"}}, "run_times": ["r²SCAN+rVV10 relaxation in VASP (4 atoms): 544 s on 8 vCPUs (AMD EPYC).", "r²SCAN+rVV10 relaxation in VASP, 2 runs (4 atoms): 656 to 666 s each on 16 vCPUs (AMD EPYC).", "r²SCAN+rVV10 relaxation in VASP, 14 runs (24 to 40 atoms): 845 to 5,637 s each on 32 vCPUs (AMD EPYC, Intel Xeon).", "PBEsol relaxation in VASP (4 atoms): 421 s on 8 vCPUs (AMD EPYC).", "PBEsol relaxation in VASP (4 atoms): 281 s on 16 vCPUs (AMD EPYC).", "PBEsol relaxation in VASP, 11 runs (24 to 40 atoms): 157 to 2,557 s each on 32 vCPUs (AMD EPYC, Intel Xeon).", "LDA relaxation in VASP (4 atoms): 494 s on 8 vCPUs (Intel Xeon).", "LDA relaxation in VASP (4 atoms): 261 s on 16 vCPUs (AMD EPYC).", "LDA relaxation in VASP, 10 runs (24 to 40 atoms): 151 to 7,616 s each on 32 vCPUs (AMD EPYC, Intel Xeon)."]}